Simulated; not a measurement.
{"reaction": "HfH2(CH3O)2 + SiH4 → HfH3(CH3O) + SiH3OCH3", "what": "Exchange of ligands in the gas: CH3O on Hf changes places with H on the Si of SiH4.", "about": "One reaction of two uncharged molecules in the gas. The first is a precursor for atomic layer or chemical vapour deposition, a fragment of one or the product of its earlier exchanges, and the other a co-reactant, etchant, by-product or radical that it may meet. Such reactions run where doses overlap, and are only analogues of those on a surface. The reaction was listed by rule, so the same pair may react faster in another way, and its molecules may never have been made. Each is taken as a monomer, though some, such as BH3 and many of Al's, dimerise. Formulas show which atoms are joined, and no multiple bonds.", "method": {"program": "PySCF 2.15.1, in Gaussian basis sets with density fitting. Elements beyond Kr have scalar-relativistic core potentials, and lighter ones no relativity.", "search": "The learned potential OrbMol-v2 searched each molecule's shapes, conformers and spins. It sought the path from random guesses with the bonds half made, and by drawing the free molecules together, and followed each saddle down on both sides. Isomers of one complex are taken to interconvert freely.", "structures": "The lowest few forms of each molecule and the lowest path's saddles were relaxed in ωB97X-D3(BJ), in def2-TZVP with def2-SVP on C and H. So were that path's intermediates, and the reactants' complex and the deepest one where the potential binds them by over 34 kJ/mol, in one whole spin. That functional also gave the harmonic vibrations (by finite differences), the dipoles, the Mayer bond orders and the Hirshfeld charges, whose free atoms are spherical, spin-restricted Hartree–Fock ones.", "energies": "Single points on those structures in def2-TZVPD, with no counterpoise correction. ωB97M-V is the main method, and each molecule has the spin that is lowest in it. Open shells are unrestricted, and so is a singlet saddle, pair's complex or molecule with a partly filled d shell, where ωB97X-D3(BJ) finds that lower. Those states were tested for stability only in that functional, from which the others start. The d⁰ molecules of Cr, Ru and Os were tested too, unless a doubt says otherwise, but are taken as open shells only where all four functionals prefer that by 8 kJ/mol or more, since exact exchange favours it. Other singlet molecules are restricted and untested. r²SCAN has no exact exchange, and usually puts barriers too low. Spin–orbit coupling is left out, but for the levels of free O, OH and halogen atoms, which are from separate first-order PBE0 runs in our DFT code.", "CCSD(T)": "On restricted Hartree–Fock orbitals with a frozen core, in def2-TZVPP, plus MP2's change on going to def2-QZVPP. It isn't extrapolated to a complete basis. Transition metals' outer s and p shells, and the d shells of Ga to Br and In to I, are correlated in these valence bases with no counterpoise correction, which overbinds their saddles and complexes (by up to 26 kJ/mol, or 39%, in a few tests in MP2).", "thermal_terms": "Ideal gases at 1 bar, of rigid rotors with unscaled harmonic vibrations, each in one conformer. The entropy of modes under about 100 cm⁻¹ is damped by Grimme's formula. All the methods share these terms.", "rates": "Transition-state theory from the free reactants over each saddle, with Eckart's tunnelling. That is in series with their meeting, as hard spheres 5 Å across, and with the products' parting, by detailed balance with such a meeting (or for a single product, with its falling apart at kT/h). They're forward rates, in the limit of high pressure, with any complex in a steady state. An error of 10 kJ/mol changes one eightfold at 300 °C. The shared entropies' error can be tenfold too, and isn't in the spread."}, "known_errors": ["Against measurements on small molecules, ωB97M-V missed three of our five marks. Its reaction enthalpies are off by 7 kJ/mol on average (8%) in 27 cases with no transition metal, which passed, and by 20 (24%) in 14 with one, which missed. Its 16 rates of abstraction are off threefold on average, which passed. Its 12 other rates are off twentyfold, and their changes between like cases by 106%, which missed. The worst are its only two of transition metals: Ti(NMe2)4 with NH3 is ten million times too slow, for no known reason, and Fe(CO)4 with H2, which changes spin, 20,000 times too fast. Its 20 activation energies are off by 7 kJ/mol (42%), which missed. In that order CCSD(T), which lacks that Ti case, is off by 6%, 16%, elevenfold, eightfold and 21%. Four more cases have no calculated rate. Nearly all the rates are of silanes and germanes, and none is of Mo, W, Ru, Rh or Ir, nor of an exchange between centres, a silylation, an addition to an oxo or a transfer of O.", "In 47 random cases with a rate, most of them small, a separate search from other random starts gave one over ten times higher in 1 (2%), by 300,000 times, and over ten times lower in 2.", "DFT refines only the potential's lowest saddle for a stage, unless that fails. "], "molecules": {"HfH2(CH3O)2": {"spin": "singlet", "reacting_bonds": ["Hf–O 1.91 Å, order 1.07"], "charges_e": ["Hf +0.74"], "dipole_D": 3.27, "symmetry_number": 2}, "SiH4": {"spin": "singlet", "reacting_bonds": ["Si–H 1.48 Å, order 0.96"], "charges_e": ["Si +0.29"], "dipole_D": 0.0, "symmetry_number": 12}, "HfH3(CH3O)": {"spin": "singlet", "reacting_bonds": ["Hf–H 1.87 Å, order 0.96"], "charges_e": ["Hf +0.73"], "dipole_D": 2.43, "symmetry_number": 3}, "SiH3OCH3": {"spin": "singlet", "reacting_bonds": ["Si–O 1.65 Å, order 1.13"], "charges_e": ["Si +0.38"], "dipole_D": 1.22, "symmetry_number": 1}}, "reaction_enthalpy_at_298_K_kJ_mol": {"ωB97M-V": 118.9, "PW6B95-D3(BJ)": 124.1, "PBE0-D3(BJ)": 123.7, "r²SCAN-D4": 126.5, "CCSD(T)": 127.4, "range": "8.5 kJ/mol, 7% of their mean size", "signs": "agree"}, "of_which_zero_point_kJ_mol": 0.3, "reaction_entropy_at_298_K_J_mol_K": 4.4, "ωB97M-V_reaction_free_energy_at_1_bar_kJ_mol": {"100 °C": 116.7, "200 °C": 115.5, "300 °C": 114.1, "400 °C": 112.6}, "paths": [{"whole_spin": "singlet", "tries": 72, "path": "The lowest found. A lower one may exist.", "stages": [{"saddle_between": "the reactants' complex and the products' complex, by descents on the potential, whose saddle is like this one", "imaginary_mode_cm-1": "257i", "enthalpy_over_the_free_reactants_at_298_K_kJ_mol": {"ωB97M-V": 57.0, "PW6B95-D3(BJ)": 53.3, "PBE0-D3(BJ)": 51.5, "r²SCAN-D4": 51.8, "CCSD(T)": 56.2, "range": "5.5 kJ/mol, 10% of their mean size", "signs": "agree"}, "of_which_zero_point_kJ_mol": 11.0, "entropy_at_298_K_J_mol_K": -166.2, "parting": ["Hf–O 2.10 Å, order 0.53", "Si–H 1.64 Å, order 0.58"], "forming": ["Hf–H 2.01 Å, order 0.36", "Si–O 1.86 Å, order 0.57"], "other_bonds_between_the_two": ["Hf–Si 3.10 Å, order 0.18"], "charge_on_the_first_reactants_atoms_e": 0.1, "structure_Å": "Hf 0.00 0.00 0.00; C -2.76 -1.12 -1.31; H -3.51 -0.58 -1.89; H -2.65 -2.14 -1.72; H -3.07 -1.18 -0.26; O -1.51 -0.44 -1.39; C 2.91 1.47 0.29; H 3.73 0.79 0.58; H 2.92 2.34 0.98; H 3.10 1.83 -0.73; O 1.68 0.80 0.37; H -1.13 0.89 1.18; H 0.26 -1.75 0.56; Si -0.77 0.15 -3.00; H -0.17 -1.13 -3.47; H -2.18 0.29 -3.50; H -0.14 1.22 -3.84; H 0.33 0.62 -1.89"}], "lowest_complexes_found": [{"what": "the products' complex", "enthalpy_over_the_free_reactants_at_298_K_kJ_mol": {"ωB97M-V": 35.1, "PW6B95-D3(BJ)": 38.0, "PBE0-D3(BJ)": 37.2, "r²SCAN-D4": 38.3, "range": "3.2 kJ/mol, 9% of their mean size", "signs": "agree"}, "entropy_at_298_K_J_mol_K": -152.7, "parting": ["Hf–O 2.22 Å, order 0.33", "Si–H 2.21 Å, order 0.19"], "forming": ["Hf–H 1.90 Å, order 0.75", "Si–O 1.71 Å, order 0.84"], "charge_on_the_first_reactants_atoms_e": 0.03}]}], "rates": {"°C": [100, 200, 300, 400], "log10_rate_constant_cm3_per_molecule_and_s": {"ωB97M-V": [-25.8, -22.2, -20.2, -19.1], "PW6B95-D3(BJ)": [-26.6, -22.8, -20.4, -19.0], "PBE0-D3(BJ)": [-26.5, -22.7, -20.3, -18.9], "r²SCAN-D4": [-26.9, -23.0, -20.5, -19.0], "CCSD(T)": [-27.0, -23.1, -20.7, -19.2], "range": [1.2, 0.9, 0.5, 0.3]}, "ωB97M-V_log10_chance_per_collision": [-16.5, -12.9, -10.9, -9.9], "ωB97M-V_limited_at_300_°C_by": "a saddle", "ωB97M-V_tunnelling_factor_at_the_highest_saddle": [1.0, 1.0, 1.0, 1.0]}, "run_times": ["search over shapes, conformers and spins, with the learned potential OrbMol-v2, 4 runs (5 to 13 atoms): 13 to 34 s each on 4 vCPUs (AMD EPYC, Intel Xeon).", "ωB97X-D3(BJ) relaxations and vibrations, and single points in four functionals, in PySCF (13 atoms): 307 s on 8 vCPUs (AMD EPYC).", "ωB97X-D3(BJ) relaxations and vibrations, and single points in four functionals, in PySCF, 3 runs (5 to 9 atoms): 24 to 253 s each on 4 vCPUs (AMD EPYC, Intel Xeon).", "search for a reaction's path, with the learned potential OrbMol-v2 (18 atoms): 599 s on 16 vCPUs (AMD EPYC).", "ωB97X-D3(BJ) saddle search and vibrations, and single points in four functionals, in PySCF (18 atoms): 1,250 s on 8 vCPUs (AMD EPYC).", "ωB97X-D3(BJ) relaxation of a complex, its vibrations, and single points in four functionals, in PySCF (18 atoms): 1,448 s on 8 vCPUs (Intel Xeon).", "CCSD(T) in a triple-zeta basis, and MP2 in that and a quadruple-zeta one, in PySCF, 2 runs (13 to 18 atoms): 1,417 to 4,166 s each on 16 vCPUs (AMD EPYC, Intel Xeon).", "CCSD(T) in a triple-zeta basis, and MP2 in that and a quadruple-zeta one, in PySCF, 2 runs (5 to 9 atoms): 38 to 110 s each on 4 vCPUs (AMD EPYC, Intel Xeon).", "CCSD(T) in a triple-zeta basis, and MP2 in that and a quadruple-zeta one, in PySCF (9 atoms): 240 s on 8 vCPUs (AMD EPYC)."]}